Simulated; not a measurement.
{"series": "The clean faces of Ni2Al3 in P-3m1 (164)", "what_changes": "the face and its ending", "about": "These values are gathered from the members' own records, and the series may have further members that aren't given here. A pair of members is compared in the methods that have both. The methods disagree on it if two put it in opposite orders, each by more than any stated margin, and it's otherwise too close to tell if one is within that margin. Signs are counted likewise. A percentage is null where the mean size is within the margin. Agreement between methods doesn't show that they're right.", "quantities": [{"quantity": "the surface energy, in J/m²", "methods_and_checks": ["Plane-wave PAW DFT, with no Hubbard U or spin–orbit coupling. rev-vdW-DF2 made the structures, and the other functionals are single points on those. Each energy had a search for lower electronic states, and is extrapolated to no smearing. optB88-vdW is close kin to rev-vdW-DF2, so their agreement shows little, and RPBE has no dispersion, which leaves layered and molecular crystals strained or unbound. Each slab is at least 12 Å thick, with the same ending on both sides and its middle held, and was shaken and relaxed in the face's smallest cell, so no larger reconstruction was searched. optB88-vdW and RPBE have spin on a slab only where rev-vdW-DF2 found a moment. Only up to nine faces with the smallest cells were tried, and none whose two sides can't be alike. Surface energies are at the middle of the range of chemical potentials, whose limits are where the film lies beside its neighbours among the solids that were calculated, by each functional's static energies. The indices are those of a cell with sides of 4.023, 4.023 and 4.895 Å. These surface energies and work functions haven't been checked against measurements."], "members": [{"member": "(10-11), ending 2, whose outer planes as cut, with their depths in Å, are Al 0.0; Al2 0.1; Ni 1.4; Ni 1.5", "rev-vdW-DF2": 1.6, "r²SCAN+rVV10": 1.69, "optB88-vdW": 1.56, "RPBE": 1.36}, {"member": "(10-10), ending 2, whose outer planes as cut, with their depths in Å, are Al 0.0; AlNi 1.2; AlNi 2.3; Al 3.5", "rev-vdW-DF2": 1.68, "r²SCAN+rVV10": 1.86, "optB88-vdW": 1.6, "RPBE": 1.44}, {"member": "(01-11), ending 2, whose outer planes as cut, with their depths in Å, are Al 0.0; Ni 0.4; Al 0.9; Ni 1.4", "rev-vdW-DF2": 1.79, "r²SCAN+rVV10": 2.04, "optB88-vdW": 1.69, "RPBE": 1.51}, {"member": "(0001), ending 2, whose outer planes as cut, with their depths in Å, are Al 0.0; Ni 1.0; Al 1.7; Ni 2.4", "rev-vdW-DF2": 1.82, "r²SCAN+rVV10": 2.05, "optB88-vdW": 1.75, "RPBE": 1.57}, {"member": "(11-20), whose outer planes as cut, with their depths in Å, are Al3Ni2 0.0; Al3Ni2 2.0; Al3Ni2 4.0; Al3Ni2 6.0", "rev-vdW-DF2": 1.83, "r²SCAN+rVV10": 2.08, "optB88-vdW": 1.73, "RPBE": 1.53}, {"member": "(11-21), ending 1, whose outer planes as cut, with their depths in Å, are Al 0.0; Al 0.6; Ni 0.9; Al 1.2", "rev-vdW-DF2": 1.85, "r²SCAN+rVV10": 2.06, "optB88-vdW": 1.77, "RPBE": 1.59}, {"member": "(02-21), ending 2, whose outer planes as cut, with their depths in Å, are Al2 0.0; Al 0.1; Ni 0.8; Ni 0.9", "rev-vdW-DF2": 1.9, "r²SCAN+rVV10": 2.13, "optB88-vdW": 1.82, "RPBE": 1.68}, {"member": "(01-12), whose outer planes as cut, with their depths in Å, are AlNi 0.0; Al 0.1; AlNi 0.2; AlNi 2.0", "rev-vdW-DF2": 1.96, "r²SCAN+rVV10": 2.22, "optB88-vdW": 1.86, "RPBE": 1.67}, {"member": "(10-12), ending 2, whose outer planes as cut, with their depths in Å, are Al 0.0; AlNi 0.7; AlNi 1.3; Al 2.0", "rev-vdW-DF2": 1.99, "r²SCAN+rVV10": 2.21, "optB88-vdW": 1.9, "RPBE": 1.7}, {"member": "(11-21), ending 4, whose outer planes as cut, with their depths in Å, are Al 0.0; Ni 0.3; Al 0.7; Al 1.2", "rev-vdW-DF2": 1.99, "r²SCAN+rVV10": 2.23, "optB88-vdW": 1.88, "RPBE": 1.71}, {"member": "(01-11), ending 1, whose outer planes as cut, with their depths in Å, are Al 0.0; Al 1.1; Ni 1.4; Al 1.9", "rev-vdW-DF2": 2.0, "r²SCAN+rVV10": 2.24, "optB88-vdW": 1.9, "RPBE": 1.78}, {"member": "(0001), ending 4, whose outer planes as cut, with their depths in Å, are Al 0.0; Ni 0.7; Al 1.7; Al 3.2", "rev-vdW-DF2": 2.02, "r²SCAN+rVV10": 2.31, "optB88-vdW": 1.9, "RPBE": 1.8}, {"member": "(11-21), ending 2, whose outer planes as cut, with their depths in Å, are Al 0.0; Ni 0.4; Al 0.7; Ni 0.9", "rev-vdW-DF2": 2.17, "r²SCAN+rVV10": 2.46, "optB88-vdW": 2.07, "RPBE": 1.87}, {"member": "(10-10), ending 3, whose outer planes as cut, with their depths in Å, are AlNi 0.0; AlNi 1.2; Al 2.3; AlNi 3.5", "rev-vdW-DF2": 2.19, "r²SCAN+rVV10": 2.49, "optB88-vdW": 2.06, "RPBE": 1.85}, {"member": "(01-11), ending 4, whose outer planes as cut, with their depths in Å, are Al 0.0; Ni 0.5; Al 0.9; Al 1.9", "rev-vdW-DF2": 2.2, "r²SCAN+rVV10": 2.46, "optB88-vdW": 2.11, "RPBE": 1.95}, {"member": "(11-21), ending 5, whose outer planes as cut, with their depths in Å, are Ni 0.0; Al 0.4; Al 0.9; Ni 1.3", "rev-vdW-DF2": 2.26, "r²SCAN+rVV10": 2.57, "optB88-vdW": 2.14, "RPBE": 1.93}, {"member": "(0001), ending 1, whose outer planes as cut, with their depths in Å, are Al 0.0; Al 1.4; Ni 2.5; Al 3.2", "rev-vdW-DF2": 2.27, "r²SCAN+rVV10": 2.43, "optB88-vdW": 2.2, "RPBE": 2.1}, {"member": "(10-10), ending 1, whose outer planes as cut, with their depths in Å, are AlNi 0.0; Al 1.2; AlNi 2.3; AlNi 3.5", "rev-vdW-DF2": 2.31, "r²SCAN+rVV10": 2.63, "optB88-vdW": 2.19, "RPBE": 2.02}, {"member": "(10-12), ending 1, whose outer planes as cut, with their depths in Å, are AlNi 0.0; Al 0.7; AlNi 1.5; AlNi 2.0", "rev-vdW-DF2": 2.32, "r²SCAN+rVV10": 2.62, "optB88-vdW": 2.2, "RPBE": 2.02}, {"member": "(02-21), ending 1, whose outer planes as cut, with their depths in Å, are Ni 0.0; Ni 0.1; Al 0.8; Al2 0.9", "rev-vdW-DF2": 2.48, "r²SCAN+rVV10": 2.86, "optB88-vdW": 2.34, "RPBE": 2.13}, {"member": "(11-21), ending 3, whose outer planes as cut, with their depths in Å, are Ni 0.0; Al 0.3; Ni 0.5; Al 0.9", "rev-vdW-DF2": 2.5, "r²SCAN+rVV10": 2.86, "optB88-vdW": 2.37, "RPBE": 2.17}, {"member": "(01-11), ending 5, whose outer planes as cut, with their depths in Å, are Ni 0.0; Al 0.4; Al 1.4; Ni 1.8", "rev-vdW-DF2": 2.54, "r²SCAN+rVV10": 2.91, "optB88-vdW": 2.41, "RPBE": 2.22}, {"member": "(10-12), ending 3, whose outer planes as cut, with their depths in Å, are AlNi 0.0; AlNi 0.5; Al 1.3; AlNi 2.0", "rev-vdW-DF2": 2.61, "r²SCAN+rVV10": 2.97, "optB88-vdW": 2.49, "RPBE": 2.29}, {"member": "(01-11), ending 3, whose outer planes as cut, with their depths in Å, are Ni 0.0; Al 0.5; Ni 1.1; Al 1.4", "rev-vdW-DF2": 2.72, "r²SCAN+rVV10": 3.14, "optB88-vdW": 2.57, "RPBE": 2.37}, {"member": "(0001), ending 3, whose outer planes as cut, with their depths in Å, are Ni 0.0; Al 0.7; Ni 1.4; Al 2.4", "rev-vdW-DF2": 2.9, "r²SCAN+rVV10": 3.35, "optB88-vdW": 2.73, "RPBE": 2.5}, {"member": "(10-11), ending 1, whose outer planes as cut, with their depths in Å, are Ni 0.0; Ni 0.1; Al 1.4; Al2 1.5", "rev-vdW-DF2": 2.99, "r²SCAN+rVV10": 3.42, "optB88-vdW": 2.84, "RPBE": 2.58}, {"member": "(0001), ending 5, whose outer planes as cut, with their depths in Å, are Ni 0.0; Al 1.0; Al 2.4; Ni 3.5", "rev-vdW-DF2": 3.07, "r²SCAN+rVV10": 3.56, "optB88-vdW": 2.88, "RPBE": 2.68}], "agreement": {"margin": 0.03, "all methods": {"on_each_member's_sign": {"agree": 27, "disagree": 0}, "on_each_pair's_order": {"agree": 320, "disagree": 4, "too_close_to_tell": 27}}, "r²SCAN+rVV10 against rev-vdW-DF2": {"on_each_member's_sign": {"agree": 27, "disagree": 0}, "on_each_pair's_order": {"agree": 328, "disagree": 1, "too_close_to_tell": 22}, "mean_difference": 0.292, "mean_absolute_difference_as_percent_of_the_mean_size": 13.2, "mean_absolute_difference_in_changes_between_members_as_percent_of_their_mean_size": 23.2}, "optB88-vdW against rev-vdW-DF2": {"on_each_member's_sign": {"agree": 27, "disagree": 0}, "on_each_pair's_order": {"agree": 330, "disagree": 0, "too_close_to_tell": 21}, "mean_difference": -0.111, "mean_absolute_difference_as_percent_of_the_mean_size": 5.0, "mean_absolute_difference_in_changes_between_members_as_percent_of_their_mean_size": 8.1}, "RPBE against rev-vdW-DF2": {"on_each_member's_sign": {"agree": 27, "disagree": 0}, "on_each_pair's_order": {"agree": 325, "disagree": 2, "too_close_to_tell": 24}, "mean_difference": -0.294, "mean_absolute_difference_as_percent_of_the_mean_size": 13.2, "mean_absolute_difference_in_changes_between_members_as_percent_of_their_mean_size": 14.8}}}]}